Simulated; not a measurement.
{"reaction": "Cu(hfac)(cod) + HCl → Cu(cod)Cl + Hhfac", "what": "Protolysis in the gas: the Cl of HCl takes the place of hfac on Cu, and that leaves with its H.", "abbreviations": {"cod": "1,5-cyclooctadiene, C8H12", "Hhfac": "hexafluoroacetylacetone (enol), C5H2O2F6", "hfac": "hexafluoroacetylacetonate, C5HO2F6"}, "about": "One reaction of two uncharged molecules in the gas. The first is a precursor for atomic layer or chemical vapour deposition, a fragment of one or the product of its earlier exchanges, and the other a co-reactant, etchant, by-product or radical that it may meet. Such reactions run where doses overlap, and are only analogues of those on a surface. The reaction was listed by rule, so the same pair may react faster in another way, and its molecules may never have been made. Each is taken as a monomer, though some, such as BH3 and many of Al's, dimerise. Formulas show which atoms are joined, and no multiple bonds.", "method": {"program": "PySCF 2.15.1, in Gaussian basis sets with density fitting. Elements beyond Kr have scalar-relativistic core potentials, and lighter ones no relativity.", "search": "The learned potential OrbMol-v2 searched each molecule's shapes, conformers and spins. It sought the path from random guesses with the bonds half made, and by drawing the free molecules together, and followed each saddle down on both sides. Isomers of one complex are taken to interconvert freely.", "structures": "The lowest few forms of each molecule and the lowest path's saddles were relaxed in ωB97X-D3(BJ), in def2-TZVP with def2-SVP on C and H. So were that path's intermediates, and the reactants' complex and the deepest one where the potential binds them by over 34 kJ/mol, in one whole spin. That functional also gave the harmonic vibrations (by finite differences), the dipoles, the Mayer bond orders and the Hirshfeld charges, whose free atoms are spherical, spin-restricted Hartree–Fock ones.", "energies": "Single points on those structures in def2-TZVPD, with no counterpoise correction. ωB97M-V is the main method, and each molecule has the spin that is lowest in it. Open shells are unrestricted, and so is a singlet saddle, pair's complex or molecule with a partly filled d shell, where ωB97X-D3(BJ) finds that lower. Those states were tested for stability only in that functional, from which the others start. The d⁰ molecules of Cr, Ru and Os were tested too, unless a doubt says otherwise, but are taken as open shells only where all four functionals prefer that by 8 kJ/mol or more, since exact exchange favours it. Other singlet molecules are restricted and untested. r²SCAN has no exact exchange, and usually puts barriers too low. Spin–orbit coupling is left out, but for the levels of free O, OH and halogen atoms, which are from separate first-order PBE0 runs in our DFT code.", "thermal_terms": "Ideal gases at 1 bar, of rigid rotors with unscaled harmonic vibrations, each in one conformer. The entropy of modes under about 100 cm⁻¹ is damped by Grimme's formula. All the methods share these terms."}, "known_errors": ["Against measurements on small molecules, ωB97M-V missed three of our five marks. Its reaction enthalpies are off by 7 kJ/mol on average (8%) in 27 cases with no transition metal, which passed, and by 20 (24%) in 14 with one, which missed. Its 16 rates of abstraction are off threefold on average, which passed. Its 12 other rates are off twentyfold, and their changes between like cases by 106%, which missed. The worst are its only two of transition metals: Ti(NMe2)4 with NH3 is ten million times too slow, for no known reason, and Fe(CO)4 with H2, which changes spin, 20,000 times too fast. Its 20 activation energies are off by 7 kJ/mol (42%), which missed. In that order CCSD(T), which lacks that Ti case, is off by 6%, 16%, elevenfold, eightfold and 21%. Four more cases have no calculated rate. Nearly all the rates are of silanes and germanes, and none is of Mo, W, Ru, Rh or Ir, nor of an exchange between centres, a silylation, an addition to an oxo or a transfer of O.", "In 47 random cases with a rate, most of them small, a separate search from other random starts gave one over ten times higher in 1 (2%), by 300,000 times, and over ten times lower in 2.", "DFT refines only the potential's lowest saddle for a stage, unless that fails. "], "molecules": {"Cu(hfac)(cod)": {"spin": "singlet", "reacting_bonds": ["Cu–O 1.99 Å, order 0.40; summed over that group's 2 donor atoms, 0.80"], "charges_e": ["Cu +0.42"], "dipole_D": 5.46, "symmetry_number": 1}, "HCl": {"spin": "singlet", "reacting_bonds": ["H–Cl 1.28 Å, order 0.99"], "dipole_D": 1.26, "symmetry_number": 1}, "Cu(cod)Cl": {"spin": "singlet", "reacting_bonds": ["Cu–Cl 2.12 Å, order 0.95"], "charges_e": ["Cu +0.32"], "dipole_D": 7.66, "symmetry_number": 1}, "Hhfac": {"spin": "singlet", "reacting_bonds": ["H–O 0.99 Å, order 0.88"], "dipole_D": 0.63, "symmetry_number": 1}}, "reaction_enthalpy_at_298_K_kJ_mol": {"ωB97M-V": 21.2, "PW6B95-D3(BJ)": 20.0, "PBE0-D3(BJ)": 16.8, "r²SCAN-D4": 33.0, "range": "16.2 kJ/mol, 71% of their mean size", "signs": "agree"}, "of_which_zero_point_kJ_mol": 12.5, "reaction_entropy_at_298_K_J_mol_K": 52.3, "ωB97M-V_reaction_free_energy_at_1_bar_kJ_mol": {"100 °C": 1.2, "200 °C": -4.4, "300 °C": -9.9, "400 °C": -15.3}, "paths": [{"whole_spin": "singlet", "tries": 176, "path": "The lowest found, which DFT didn't confirm whole, so it has no rate. A lower one may exist.", "stages": [{"no_saddle_in_DFT": "The potential has one between the reactants' complex and the products' complex. DFT converged no saddle from it.", "electronic_energy_of_the_potentials_saddle_over_the_free_reactants_kJ_mol": {"ωB97M-V": -3.3, "PW6B95-D3(BJ)": -6.1, "PBE0-D3(BJ)": -1.4, "r²SCAN-D4": 7.1, "range": "13.2 kJ/mol, of values near zero", "signs": "differ"}}], "lowest_complexes_found": [{"what": "the products' complex", "enthalpy_over_the_free_reactants_at_298_K_kJ_mol": {"ωB97M-V": -27.7, "PW6B95-D3(BJ)": -26.0, "PBE0-D3(BJ)": -30.4, "r²SCAN-D4": -23.9, "range": "6.5 kJ/mol, 24% of their mean size", "signs": "agree"}, "entropy_at_298_K_J_mol_K": -137.7, "parting": ["Cu–O 2.18 Å, order 0.18", "H–Cl 1.98 Å, order 0.23"], "forming": ["Cu–Cl 2.22 Å, order 0.68", "H–O 1.01 Å, order 0.79"], "charge_on_the_first_reactants_atoms_e": 0.27}, {"what": "the reactants' complex", "enthalpy_over_the_free_reactants_at_298_K_kJ_mol": {"ωB97M-V": -29.2, "PW6B95-D3(BJ)": -27.6, "PBE0-D3(BJ)": -30.6, "r²SCAN-D4": -28.7, "range": "3.0 kJ/mol, 10% of their mean size", "signs": "agree"}, "entropy_at_298_K_J_mol_K": -129.9, "parting": ["Cu–O 2.01 Å, order 0.39; summed over that group's 2 donor atoms, 0.72", "H–Cl 1.30 Å, order 0.93"], "forming": ["Cu–Cl 4.02 Å, order 0.03", "H–O 1.83 Å, order 0.04"], "charge_on_the_first_reactants_atoms_e": 0.06}]}], "run_times": ["search over shapes, conformers and spins, with the learned potential OrbMol-v2 (35 atoms): 229 s on 16 vCPUs (AMD EPYC).", "ωB97X-D3(BJ) relaxations and vibrations, and single points in four functionals, in PySCF (35 atoms): 11,133 s on 32 vCPUs (Intel Xeon).", "search over shapes, conformers and spins, with the learned potential OrbMol-v2, 3 runs (2 to 22 atoms): 10 to 74 s each on 4 vCPUs (AMD EPYC).", "ωB97X-D3(BJ) relaxations and vibrations, and single points in four functionals, in PySCF (2 atoms): 8 s on 4 vCPUs (AMD EPYC).", "ωB97X-D3(BJ) relaxations and vibrations, and single points in four functionals, in PySCF (22 atoms): 3,477 s on 8 vCPUs (AMD EPYC).", "ωB97X-D3(BJ) relaxations and vibrations, and single points in four functionals, in PySCF (15 atoms): 933 s on 16 vCPUs (Intel Xeon).", "search for a reaction's path, with the learned potential OrbMol-v2, 2 runs (37 atoms): 2,743 to 3,059 s each on 16 vCPUs (AMD EPYC).", "ωB97X-D3(BJ) saddle search and vibrations, and single points in four functionals, in PySCF (37 atoms): 38,415 s on 32 vCPUs (AMD EPYC).", "ωB97X-D3(BJ) relaxation of a complex, its vibrations, and single points in four functionals, in PySCF, 2 runs (37 atoms): 24,141 to 25,333 s each on 32 vCPUs (AMD EPYC, Intel Xeon)."]}